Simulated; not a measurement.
{"subject": "Segregation of Ta to the Σ7 (21-30)[0001] symmetric tilt boundary of Ru (hcp)", "series": ["Guests at the Σ7 (21-30)[0001] symmetric tilt boundary of Ru (hcp), in which the guest changes", "Ta at the grain boundaries of Ru (hcp), in which the boundary changes", "Ta at the Σ7 (21-30)[0001] symmetric tilt boundary of hcp metals, in which the host changes"], "method": "Plane-wave PAW r²SCAN, at a cutoff of 450 eV, with no spin–orbit coupling, zero-point energy or entropy. The periodic cell has 108 sites and one guest for every 0.61 nm² of the boundary, 8.3 Å from its images. Its size is fixed, and its second boundary, whose atoms are held, is 12.2 Å away. The learned potential PET-MAD proposed forms at the boundary from 31 starts. r²SCAN relaxed 7 of those forms, mostly the likeliest to be lowest. The perfect crystal, in a cell of 96 sites, was searched likewise. The starts had the guest both on sites and in holes, and an atom that it replaces goes to the perfect crystal. A guest beside a vacancy wasn't tried, and a large one may lie lower there. Relaxations ran to 0.015 eV/Å, looser than the program's default, on 6 k-points with a Gaussian smearing of 0.25 eV. Each energy is a single point on 39 k-points, at a smearing of 0.15 eV, with a search for lower electronic states, extrapolated to no smearing. In those the program solves a few k-points and interpolates to the rest, which isn't its default, and the search's trials take a coarser mesh. The other cells' meshes are about as dense. The other methods are such single points on r²SCAN's lowest structures, scaled to their own volume of Ru: PBEsol (360 eV, lengths × 0.9954) and RPBE (360 eV, lengths × 1.0116). Neighbours are an element's atoms up to 1.25 times as far as its nearest. A segregation energy is a form's energy less that of the guest's lowest form in the perfect crystal, so a negative one means that the boundary binds it. Whether the guest would dissolve or precipitate isn't tested.", "known_errors": "In our tests on 14 cases in metals, twice the area moved the lowest segregation energy by 0.04 eV on average (6% of the mean size, and at most 0.20 eV), and the change in the work of separation by 0.05 eV on average (5% of the mean size, and at most 0.39 eV). Harder searches on other potentials found a form over 0.05 eV lower, in the bulk or at the boundary, in none of 40 random cases, and on the faces in 1 of 40.", "lab_check": "This sort missed its lab check, of segregation energies in metals. Differences between guests' enthalpies in one metal were off by 0.43 eV, or 139% of their measured size. The median of three of our higher-energy boundaries stood for a polycrystal. Ours is the lowest site's energy at 0 K, while a measurement is made hot, and averages over many sites.", "clean_boundary": {"method": "r²SCAN", "crystal": "hcp", "sigma": 7, "disorientation_deg": 21.79, "energy_J_m2": 1.841, "excess_volume_A": 0.29, "work_of_separation_J_m2": 5.22, "roomiest_hole_radius_A": 2.02, "roomiest_hole_radius_in_the_bulk_A": 1.89, "repeat_in_coincidence_cells": 1, "found_by": "A search of 1,330 trials on interatomic potentials, ranked by the learned PET-MAD, varied the grains' slide, the boundary's number of atoms and its repeat, at the crystal's composition. r²SCAN relaxed the lowest candidates, and this is the lowest of those that ended soundly, or the simplest that ties with it."}, "in_the_perfect_crystal": [{"form": "in place of Ru", "r²SCAN": {"site_without_the_guest": {"neighbours": "12 Ru at a mean 2.67 Å", "Voronoi_volume_A3": 13.5}, "guest_to_neighbours_A": {"Ru": [2.68, 2.68, 2.68, 2.68, 2.68, 2.68, 2.74, 2.74, 2.74, 2.74, 2.74, 2.74]}, "guest_Voronoi_volume_A3": 14.0, "largest_move_of_the_host_A": 0.03, "guest_Bader_charge_e": 1.4, "guest_Hirshfeld_moment_muB": 0.0}, "PBEsol": {"guest_Hirshfeld_moment_muB": 0.0}, "RPBE": {"guest_Hirshfeld_moment_muB": 0.0}}], "at_the_boundary": [{"form": "in place of Ru, 1.0 Å from the plane (the roomiest site)", "such_places_per_nm2": 3.28, "r²SCAN": {"site_without_the_guest": {"neighbours": "13 Ru at a mean 2.87 Å", "Voronoi_volume_A3": 16.5}, "guest_to_neighbours_A": {"Ru": [2.68, 2.72, 2.76, 2.82, 2.82, 2.92, 2.92, 2.92, 2.92, 3.0, 3.0, 3.17, 3.26]}, "guest_Voronoi_volume_A3": 17.0, "largest_move_of_the_host_A": 0.08, "guest_Bader_charge_e": 1.4, "guest_Hirshfeld_moment_muB": 0.0, "segregation_energy_eV": -1.02}, "PBEsol": {"guest_Hirshfeld_moment_muB": 0.0}, "RPBE": {"guest_Hirshfeld_moment_muB": 0.0}}, {"form": "in place of Ru, 2.7 Å from the plane", "such_places_per_nm2": 3.28, "r²SCAN": {"site_without_the_guest": {"neighbours": "11 Ru at a mean 2.69 Å", "Voronoi_volume_A3": 14.5}, "guest_to_neighbours_A": {"Ru": [2.67, 2.68, 2.72, 2.72, 2.73, 2.73, 2.75, 2.75, 2.76, 2.89, 2.92]}, "guest_Voronoi_volume_A3": 15.4, "largest_move_of_the_host_A": 0.12, "guest_Bader_charge_e": 1.42, "guest_Hirshfeld_moment_muB": 0.0, "segregation_energy_eV": -0.59}}, {"form": "in place of Ru, 0.8 Å from the plane", "such_places_per_nm2": 3.28, "r²SCAN": {"site_without_the_guest": {"neighbours": "12 Ru at a mean 2.73 Å", "Voronoi_volume_A3": 14.3}, "guest_to_neighbours_A": {"Ru": [2.63, 2.63, 2.69, 2.69, 2.71, 2.73, 2.77, 2.77, 2.86, 2.87, 2.91, 2.97]}, "guest_Voronoi_volume_A3": 14.9, "largest_move_of_the_host_A": 0.07, "guest_Bader_charge_e": 1.37, "guest_Hirshfeld_moment_muB": 0.0, "segregation_energy_eV": -0.56}}, {"form": "in place of Ru, 1.1 Å from the plane", "such_places_per_nm2": 3.28, "r²SCAN": {"site_without_the_guest": {"neighbours": "9 Ru at a mean 2.69 Å", "Voronoi_volume_A3": 15.2}, "guest_to_neighbours_A": {"Ru": [2.49, 2.63, 2.63, 2.75, 2.76, 2.77, 2.77, 2.9, 2.98, 3.01, 3.01]}, "guest_Voronoi_volume_A3": 15.7, "largest_move_of_the_host_A": 0.13, "guest_Bader_charge_e": 1.34, "guest_Hirshfeld_moment_muB": 0.0, "segregation_energy_eV": -0.46}}, {"form": "in place of Ru, 2.3 Å from the plane", "such_places_per_nm2": 3.28, "r²SCAN": {"site_without_the_guest": {"neighbours": "11 Ru at a mean 2.68 Å", "Voronoi_volume_A3": 14.2}, "guest_to_neighbours_A": {"Ru": [2.59, 2.66, 2.67, 2.68, 2.73, 2.74, 2.74, 2.74, 2.78, 2.89, 2.92]}, "guest_Voronoi_volume_A3": 15.0, "largest_move_of_the_host_A": 0.13, "guest_Bader_charge_e": 1.39, "guest_Hirshfeld_moment_muB": 0.0, "segregation_energy_eV": -0.46}}, {"form": "in place of Ru, 1.8 Å from the plane (the tightest site)", "such_places_per_nm2": 3.28, "r²SCAN": {"site_without_the_guest": {"neighbours": "11 Ru at a mean 2.64 Å", "Voronoi_volume_A3": 13.3}, "guest_to_neighbours_A": {"Ru": [2.43, 2.56, 2.57, 2.64, 2.64, 2.72, 2.76, 2.76, 2.79, 2.79, 2.94]}, "guest_Voronoi_volume_A3": 14.1, "largest_move_of_the_host_A": 0.1, "guest_Bader_charge_e": 1.37, "guest_Hirshfeld_moment_muB": 0.0, "segregation_energy_eV": -0.21}}], "lowest_form": {"segregation_energy_eV": {"r²SCAN": -1.02, "PBEsol": -1.14, "RPBE": -0.97}, "agreement": "The methods agree on the sign. In r²SCAN, PBEsol and RPBE the boundary binds the guest. They span 0.17 eV, or 15% of the largest."}, "cohesion": {"method": "The cell is parted at the weakest cut that was found for the clean boundary (others may be as weak) by 13 Å of vacuum, with a dipole correction, and relaxed. The change in the work of separation is the guest's energy on the faces less that in its lowest form at the boundary (Rice and Wang's measure), so a positive one strengthens it and a negative one embrittles it. This is ideal brittle parting, with no plasticity, and it matters only as far as the guest gathers there. r²SCAN relaxed 6 of the potential's forms on the faces. Some places that would also draw an added Ru atom out of the perfect crystal aren't counted for an added guest.", "lab_check": "This sort passed its lab check, of the sign of a guest's effect on cohesion in metals. Most of those measurements are loose, and the size of the change is unchecked.", "doubts": ["Some of these results are doubtful; see the notes after them."], "with_the_guest_in_its_lowest_form_on_or_just_under_either_face": {"form": "in place of Ru, 1.0 Å beneath the outermost plane of a face, though open to the vacuum", "r²SCAN": {"site_without_the_guest": {"neighbours": "10 Ru at a mean 2.64 Å"}, "guest_to_neighbours_A": {"Ru": [2.64, 2.65, 2.65, 2.66, 2.66, 2.68, 2.68, 2.72, 2.74, 2.76]}, "largest_move_of_the_host_A": 0.09, "guest_Bader_charge_e": 1.34, "guest_Hirshfeld_moment_muB": 0.07, "change_in_work_function_eV": 0.0, "segregation_energy_eV": -0.59}, "PBEsol": {"guest_Hirshfeld_moment_muB": 0.0}, "RPBE": {"guest_Hirshfeld_moment_muB": 0.03}, "change_in_work_of_separation_eV_per_guest": {"r²SCAN": 0.43, "PBEsol": 0.32, "RPBE": 0.32}, "at_this_coverage": {"r²SCAN": {"J_m2": 0.11, "percent_of_the_clean_work": 2.2}}, "agreement": "The methods agree on the sign. In r²SCAN, PBEsol and RPBE it raises the work of separation of the boundary. They span 0.11 eV, or 26% of the largest."}, "with_the_guest_left_where_that_cut_finds_it": {"form": "in place of Ru, 0.7 Å beneath the outermost plane of a face, though open to the vacuum", "r²SCAN": {"site_without_the_guest": {"neighbours": "8 Ru at a mean 2.63 Å"}, "guest_to_neighbours_A": {"Ru": [2.64, 2.64, 2.66, 2.66, 2.7, 2.7, 2.72, 2.73]}, "largest_move_of_the_host_A": 0.06, "guest_Bader_charge_e": 1.21, "guest_Hirshfeld_moment_muB": 0.04, "change_in_work_function_eV": -0.08, "segregation_energy_eV": -0.34}, "PBEsol": {"guest_Hirshfeld_moment_muB": 0.0}, "RPBE": {"guest_Hirshfeld_moment_muB": 0.01}, "change_in_work_of_separation_eV_per_guest": {"r²SCAN": 0.68, "PBEsol": 0.59, "RPBE": 0.63}, "at_this_coverage": {"r²SCAN": {"J_m2": 0.18, "percent_of_the_clean_work": 3.4}}, "agreement": "The methods agree on the sign. In r²SCAN, PBEsol and RPBE it raises the work of this parting, which isn't the easiest. They span 0.09 eV, or 13% of the largest."}, "notes_on_the_results": {"doubts": ["In r²SCAN, PBEsol and RPBE, on the faces, the cell without the guest is magnetic, which may be an artefact."]}}, "structure": {"about": "The lowest form at the boundary, relaxed in r²SCAN, in Å, from the guest outwards. The boundary is normal to z.", "cell": [[4.262, 7.154, 0.0], [-4.262, 7.154, 0.0], [0.0, 0.0, 24.483]], "atoms": "Ta 0.00 0.00 0.00; Ru 0.00 -2.67 -0.15; Ru 0.00 2.36 1.35; Ru 0.00 2.25 -1.59; Ru 2.14 0.87 1.62; Ru -2.14 0.86 1.62; Ru 2.16 -1.66 1.05; Ru -2.16 -1.66 1.05; Ru 2.15 0.76 -1.83; Ru -2.15 0.76 -1.83; Ru 2.14 -1.63 -1.34; Ru -2.15 -1.62 -1.34; Ru 0.00 0.32 3.16; Ru 0.00 -2.20 2.41; Ru 0.00 0.24 -3.43; Ru 0.00 -2.28 -2.68; Ru 2.13 2.87 -0.13; Ru -2.13 2.87 -0.13; Ru 2.13 -1.18 3.56; Ru -2.13 -1.18 3.56; Ru 0.00 4.48 -0.17; Ru 2.13 -1.27 -3.87; Ru -2.13 -1.27 -3.87; Ru 2.14 3.39 2.58; Ru -2.14 3.39 2.58; Ru 2.14 3.31 -2.83; Ru -2.15 3.31 -2.83; Ru 0.00 2.88 4.05; Ru 0.00 -4.79 1.34; Ru 2.13 1.35 4.32; Ru -2.13 1.35 4.32; Ru 0.00 2.81 -4.30; Ru 0.00 -4.93 -1.55; Ru 2.13 1.28 -4.58; Ru -2.13 1.28 -4.58; Ru 0.00 -1.70 5.02; Ru 0.00 4.94 2.42; Ru 0.00 4.87 -2.71; Ru 0.00 -1.80 -5.30; Ru 0.00 0.84 5.79; Ru 0.00 -4.26 4.05; Ru 0.00 0.75 -6.06; Ru 0.00 -4.34 -4.30; Ru 2.13 -3.23 5.27; Ru -2.13 -3.23 5.27; Ru 2.13 -0.68 6.20; Ru -2.13 -0.68 6.20; Ru 2.13 -3.33 -5.53; Ru -2.13 -3.33 -5.53; Ru 2.13 -0.77 -6.46; Ru -2.13 -0.77 -6.46; Ru 0.00 7.05 0.27; Ru 0.00 5.46 5.02; Ru 2.13 1.86 6.95; Ru -2.13 1.86 6.95; Ru 0.00 -6.83 3.12; Ru 0.00 3.39 6.73; Ru 0.00 5.36 -5.30; Ru 0.00 -3.76 6.72; Ru 0.00 -6.92 -3.44; Ru 0.00 3.30 -6.99; Ru 2.13 1.76 -7.24; Ru -2.13 1.76 -7.24; Ru 0.00 -1.21 7.68; Ru 0.00 -3.86 -6.99; Ru 0.00 -1.29 -7.94; Ru 0.00 1.34 8.38; Ru 0.00 -6.32 5.80; Ru 2.13 -2.74 7.95; Ru -2.13 -2.74 7.95; Ru 0.00 1.24 -8.68; Ru 0.00 -6.40 -6.05; Ru 2.13 -2.83 -8.20; Ru -2.13 -2.83 -8.20; Ru 2.13 -0.17 8.83; Ru -2.13 -0.17 8.83; Ru 2.13 -0.28 -9.14; Ru -2.13 -0.28 -9.14; Ru 0.00 5.94 7.68; Ru 0.00 5.87 -7.94; Ru 0.00 -3.23 9.43; Ru 2.13 2.36 9.55; Ru -2.13 2.36 9.55; Ru 0.00 -5.81 8.38; Ru 0.00 3.93 9.43; Ru 0.00 -3.34 -9.67; Ru -2.13 2.27 -9.84; Ru 2.13 2.27 -9.84; Ru 0.00 3.81 -9.67; Ru 0.00 -0.68 10.46; Ru 0.00 -5.91 -8.68; Ru 0.00 -0.82 -10.63; Ru 0.00 1.68 10.91; Ru 2.13 -2.14 10.71; Ru -2.13 -2.14 10.71; Ru 0.00 1.71 -11.19; Ru 2.13 -2.31 -10.90; Ru -2.13 -2.31 -10.90; Ru 2.13 0.16 -11.98; Ru -2.13 0.16 -11.98; Ru 0.00 -5.47 10.91; Ru 0.00 6.48 10.46; Ru 0.00 6.33 -10.63; Ru 0.00 -2.82 12.11; Ru 0.00 -5.44 -11.19; Ru -2.13 2.74 12.07; Ru 2.13 2.74 12.07; Ru 0.00 4.34 12.11"}, "run_times": ["relaxations with the learned potential PET-MAD, which propose the guest's sites, 3 runs (96 to 108 atoms): 110 to 176 s each on 16 vCPUs (AMD EPYC).", "r²SCAN relaxation, 13 runs (96 to 108 atoms): 79 to 644 s each on 8 vCPUs (AMD EPYC).", "r²SCAN single point, with a search for lower electronic states, in the DFT code, 2 runs (96 atoms): 659 to 825 s each on 8 vCPUs (AMD EPYC).", "PBEsol stresses of the perfect crystal, for its lattice, in the DFT code (2 atoms): 13 s on 16 vCPUs (AMD EPYC).", "PBEsol single point, with a search for lower electronic states, in the DFT code, 4 runs (96 to 108 atoms): 295 to 573 s each on 8 vCPUs (AMD EPYC).", "RPBE stresses of the perfect crystal, for its lattice, in the DFT code (2 atoms): 13 s on 16 vCPUs (AMD EPYC).", "RPBE single point, with a search for lower electronic states, in the DFT code, 4 runs (96 to 108 atoms): 255 to 630 s each on 8 vCPUs (AMD EPYC).", "r²SCAN single point, with a search for lower electronic states, in the DFT code, 9 runs (108 atoms): 36 to 143 s each on one H200.", "r²SCAN single point, with a search for lower electronic states, in the DFT code, 2 runs (108 atoms): 36 to 118 s each on one H100.", "r²SCAN relaxation, in which at least one calculation stopped for want of memory: 272 s on 8 vCPUs (AMD EPYC).", "r²SCAN relaxation (108 atoms): 410 s on 16 vCPUs (AMD EPYC).", "r²SCAN relaxation, 4 runs (108 atoms): 26 to 92 s each on one H200.", "r²SCAN relaxation, 3 runs (108 atoms): 27 to 38 s each on one H100.", "PBEsol single point, with a search for lower electronic states, in the DFT code (108 atoms): 41 s on one H100.", "PBEsol single point, with a search for lower electronic states, in the DFT code, 2 runs (108 atoms): 53 to 59 s each on one H200.", "RPBE single point, with a search for lower electronic states, in the DFT code, 2 runs (108 atoms): 51 to 66 s each on one H100.", "RPBE single point, with a search for lower electronic states, in the DFT code (108 atoms): 53 s on one H200."]}